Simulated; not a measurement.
{"title": "Ordered monolayers of R–PO(OH)₂ (R = octyl) on bare Pt(111)", "method": "Plane-wave PAW DFT in VASP 6.6.1, at 0 K with no vibrations. rev-vdW-DF2 relaxed the structures, and r²SCAN+rVV10, optB88-vdW and BEEF-vdW are single points on those. The three vdW-DFs use VASP's recommended PAW datasets at 500 eV, and r²SCAN+rVV10 harder ones at 600 eV. The single points have real-space projectors, a dipole correction and on a metal a finer mesh of k-points than the relaxations. Smearing is Gaussian, of 0.15 eV on a metal and otherwise 0.03, and energies are extrapolated to none. At each density, rigid molecules with extended chains were packed from random starts, the learned potential PET-MAD-S with D3 relaxed and varied the best of those, and DFT relaxed the lowest few. The free molecule is the lowest of up to four conformers, with its chain extended.", "known_errors": "This kind of calculation missed our marks against measured monolayers, each of which was compared at its measured density, or else at the one with the lowest energy per molecule. For 33 layers the change of work function was off by 0.5 to 0.6 eV (69 to 87%, by the functional), mostly too negative, which is about as poor as guessing one value. Only 8 of those were measured from a clean face, and there rev-vdW-DF2 was off by 0.4 eV (56%). The tilts of 22 were off by 23° (109%), mostly too large. The thicknesses of 13 were off by 18%, and the densities of 18 by 19%, both mostly too small. The energies are unchecked. A second, harder search of 55 random layers found a packing over 0.1 eV lower for 3 of them, by up to 0.3 eV (16%). It moved their changes of work function, which depend strongly on the packing, by about 0.14 eV (12%) on average, and by up to 1.6 eV. Finer k-points moved 16 layers' energies by at most 0.02 eV (0.3% on average). The layer is a perfect crystal with at most three molecules in its cell, on a flat face. So small a cell can space the heads unevenly, which overstates a layer's crowding. A real layer has disordered chains, domains and pinholes, and may rebuild the face, as thiolates do on Cu, Ag and Au by binding adatoms. The search started from the stated form of the head, with acidic protons free to move, so another form may be lower. No barrier to forming the layer, or to its falling apart, was calculated. The energies leave out the entropy that a gas loses on binding, and any solvent, so they don't by themselves say which density forms. ", "face": {"name": "bare Pt(111)", "made": "The slab was cut from the bulk crystal, with 4 atomic layers. The lowest 2 are held at the bulk's places. It keeps the lattice constants of r²SCAN+rVV10, and was relaxed again in each layer's own cell."}, "molecule": {"formula": "C₈H₁₉O₃P", "smiles": "OP(=O)(O)CCCCCCCC", "R": "octyl"}, "equation": "R–PO(OH)₂ → RPO₃* + H₂", "notation": "* marks what is on the face, and a negative energy is downhill from the clean face and the gas. A tilt is from the face's normal, and the thickness runs from the clean face's highest atom to each molecule's highest, both other than H, and is averaged over the cell's molecules. The change of work function is that of the vacuum level over the face, against that under the slab.", "layers": [{"molecules_per_nm²": 5.0, "area_per_molecule_Å²": 20.0, "molecules_in_the_cell": 1, "k_points": "10×10", "energy_of_the_equation_per_molecule_eV": {"rev-vdW-DF2": -0.38, "r²SCAN+rVV10": -0.63, "optB88-vdW": -0.72, "BEEF-vdW": 0.43}, "energy_per_area_in_rev-vdW-DF2_eV_per_nm²": -1.9, "change_of_work_function_eV": {"rev-vdW-DF2": -1.78, "r²SCAN+rVV10": -1.64, "optB88-vdW": -1.7, "BEEF-vdW": -1.53}, "work_function_of_the_clean_slab_eV": {"rev-vdW-DF2": 5.98, "r²SCAN+rVV10": 5.84, "optB88-vdW": 5.99, "BEEF-vdW": 5.92}, "tilt_of_each_tail_degrees": [34], "thickness_Å": 11.5, "gauche_bonds_within_the_cell's_tails": 0, "each_molecule's_bonds_to_the_face_Å": ["O–Pt 2.05, O–Pt 2.06, O–Pt 2.08"], "packings_relaxed_with_the_potential": 64, "DFT's_other_packings_above_it_eV_per_molecule": [0.01, 0.06]}, {"molecules_per_nm²": 4.28, "area_per_molecule_Å²": 23.4, "molecules_in_the_cell": 2, "k_points": "4×9", "energy_of_the_equation_per_molecule_eV": {"rev-vdW-DF2": -0.44, "r²SCAN+rVV10": -0.66, "optB88-vdW": -0.75, "BEEF-vdW": 0.23}, "energy_per_area_in_rev-vdW-DF2_eV_per_nm²": -1.9, "change_of_work_function_eV": {"rev-vdW-DF2": -1.58, "r²SCAN+rVV10": -1.46, "optB88-vdW": -1.51, "BEEF-vdW": -1.35}, "work_function_of_the_clean_slab_eV": {"rev-vdW-DF2": 5.99, "r²SCAN+rVV10": 5.84, "optB88-vdW": 6.0, "BEEF-vdW": 5.92}, "tilt_of_each_tail_degrees": [44, 38], "thickness_Å": 10.7, "gauche_bonds_within_the_cell's_tails": 0, "each_molecule's_bonds_to_the_face_Å": ["O–Pt 2.05, O–Pt 2.07, O–Pt 2.08", "O–Pt 2.07, O–Pt 2.08, O–Pt 2.08"], "packings_relaxed_with_the_potential": 80, "DFT's_other_packings_above_it_eV_per_molecule": [0.0, 0.17]}, {"molecules_per_nm²": 3.75, "area_per_molecule_Å²": 26.7, "molecules_in_the_cell": 1, "k_points": "8×9", "energy_of_the_equation_per_molecule_eV": {"rev-vdW-DF2": -0.39, "r²SCAN+rVV10": -0.59, "optB88-vdW": -0.7, "BEEF-vdW": 0.17}, "energy_per_area_in_rev-vdW-DF2_eV_per_nm²": -1.5, "change_of_work_function_eV": {"rev-vdW-DF2": -1.44, "r²SCAN+rVV10": -1.34, "optB88-vdW": -1.39, "BEEF-vdW": -1.21}, "work_function_of_the_clean_slab_eV": {"rev-vdW-DF2": 5.99, "r²SCAN+rVV10": 5.84, "optB88-vdW": 6.0, "BEEF-vdW": 5.92}, "tilt_of_each_tail_degrees": [48], "thickness_Å": 10.0, "gauche_bonds_within_the_cell's_tails": 0, "each_molecule's_bonds_to_the_face_Å": ["O–Pt 2.06, O–Pt 2.07, O–Pt 2.10"], "packings_relaxed_with_the_potential": 78, "DFT's_other_packings_above_it_eV_per_molecule": [0.01, 0.06]}], "between_the_densities": {"molecules_per_nm²_with_the_lowest_energy_per_molecule": {"rev-vdW-DF2": 4.28, "r²SCAN+rVV10": 4.28, "optB88-vdW": 4.28, "BEEF-vdW": 3.75}, "one_density_is_within_0.05_eV_of_the_lowest_in_every_method": false, "energy_of_each_added_molecule_eV": {"from 3.75 to 4.28 per nm²": {"rev-vdW-DF2": -0.8, "r²SCAN+rVV10": -1.2, "optB88-vdW": -1.1, "BEEF-vdW": 0.7}, "from 4.28 to 5.00 per nm²": {"rev-vdW-DF2": 0.0, "r²SCAN+rVV10": -0.5, "optB88-vdW": -0.5, "BEEF-vdW": 1.6}}, "note": "An added molecule's energy is a small difference between two layers, which magnifies their errors several times."}, "structure_of_one_layer": {"molecules_per_nm²": 5.0, "cell_Å": [[-4.163, 2.404, 0.0], [0.0, -4.807, 0.0], [0.0, 0.0, 42.0]], "atoms_Å": ["Pt -1.39 -0.80 1.00 held", "Pt 0.00 -1.60 3.27 held", "Pt -2.77 -0.00 5.52", "Pt -1.37 -0.81 7.85", "Pt -2.78 1.60 1.00 held", "Pt -1.39 0.80 3.27 held", "Pt -4.16 2.40 5.57", "Pt -2.77 -3.19 7.83", "Pt 0.00 -3.21 1.00 held", "Pt -2.78 -1.60 3.27 held", "Pt -1.39 -2.40 5.57", "Pt -4.17 -0.81 7.84", "O -2.78 1.49 9.88", "P -2.79 0.01 10.36", "O -4.07 -0.74 9.89", "O -1.49 -0.74 9.93", "C -2.88 0.09 12.15", "C -1.80 0.95 12.81", "C -2.17 1.28 14.25", "C -1.17 2.18 14.98", "C -1.62 2.54 16.40", "C -0.65 3.43 17.16", "C -1.14 3.79 18.56", "C -0.17 4.67 19.34", "H -2.88 -0.94 12.54", "H -3.88 0.51 12.35", "H -0.82 0.44 12.76", "H -1.68 1.88 12.22", "H -3.16 1.78 14.26", "H -2.30 0.34 14.83", "H -1.02 3.11 14.40", "H -0.18 1.68 15.02", "H -2.61 3.03 16.34", "H -1.79 1.61 16.97", "H 0.33 2.94 17.22", "H -0.48 4.36 16.58", "H -1.34 2.86 19.12", "H -2.12 4.31 18.48", "H -0.56 4.92 20.34", "H 0.80 4.15 19.48", "H 0.04 5.61 18.81"]}, "run_times": ["rev-vdW-DF2 relaxation of a molecule in VASP, with the learned potential PET-MAD-S choosing the steps, 4 runs (31 atoms): 406 to 775 s each on 32 vCPUs (AMD EPYC).", "single points of a molecule in VASP, in rev-vdW-DF2, optB88-vdW, BEEF-vdW (31 atoms): 419 s on 32 vCPUs (AMD EPYC).", "single points of a molecule in VASP, in r²SCAN+rVV10 (31 atoms): 472 s on 32 vCPUs (AMD EPYC).", "rev-vdW-DF2 relaxation of a molecule in VASP, with the learned potential PET-MAD-S choosing the steps (2 atoms): 160 s on 8 vCPUs (AMD EPYC).", "single points of a molecule in VASP, in rev-vdW-DF2, optB88-vdW, BEEF-vdW (2 atoms): 206 s on 8 vCPUs (AMD EPYC).", "single points of a molecule in VASP, in r²SCAN+rVV10 (2 atoms): 183 s on 8 vCPUs (AMD EPYC).", "search over packings with the learned potential PET-MAD-S and D3, 2 runs (41 to 45 atoms): 140 to 246 s each on 16 vCPUs (AMD EPYC).", "rev-vdW-DF2 relaxation in VASP, with the learned potential PET-MAD-S choosing the steps, 14 runs (12 to 45 atoms): 500 to 2,236 s each on 16 vCPUs (AMD EPYC, Intel Xeon).", "single points in VASP, in rev-vdW-DF2, optB88-vdW, BEEF-vdW, 8 runs (12 to 45 atoms): 1,531 to 3,526 s each on 16 vCPUs (AMD EPYC).", "single points in VASP, in r²SCAN+rVV10, 6 runs (12 to 86 atoms): 1,917 to 7,378 s each on 32 vCPUs (AMD EPYC, Intel Xeon).", "single points in VASP, in rev-vdW-DF2, with spin, 2 runs (41 to 45 atoms): 1,276 to 1,603 s each on 16 vCPUs (AMD EPYC).", "search over packings with the learned potential PET-MAD-S and D3 (86 atoms): 450 s on 32 vCPUs (AMD EPYC).", "rev-vdW-DF2 relaxation in VASP, with the learned potential PET-MAD-S choosing the steps, 3 runs (86 atoms): 2,755 to 2,863 s each on 32 vCPUs (AMD EPYC, Intel Xeon).", "single points in VASP, in rev-vdW-DF2, optB88-vdW, BEEF-vdW, 2 runs (86 atoms): 2,649 to 3,930 s each on 32 vCPUs (AMD EPYC, Intel Xeon).", "single points in VASP, in rev-vdW-DF2, with spin (86 atoms): 1,401 s on 32 vCPUs (Intel Xeon)."]}